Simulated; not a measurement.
{"material": "P2₁3 CoSi(100) on P4/nmm SrHCl(001)", "family": "metals on semiconductors and insulators", "design": {"substrate": "SrHCl", "film": "CoSi", "fit": 1}, "method": "One abrupt interface between two stoichiometric slabs in vacuum, at 0 K, with the film strained to the substrate. Indices are on the axes of each space group's standard setting. Each crystal was relaxed beforehand in r²SCAN+rVV10 in VASP. The learned potential PET-MAD ranked its faces and endings, and with D3 chose the arrangement, and but for magnetic metals and some other magnets set the film's thinning and inner displacements and each slab's far face, which DFT holds as they are. r²SCAN+rVV10 in our DFT code (PAW, 480 eV, dipole correction) relaxed up to 6 Å on each side of the interface, and the same atoms of each slab alone, for up to three pairs of endings. The values are those of the pair with the highest work of separation less the cost of its two cuts, which is the potential's less what the bare slabs gain in DFT. Band edges are those of the unstrained bulk crystals in HSE06, plus any spin–orbit shift from r²SCAN in VASP, lined up by the atoms' potentials in each slab's middle, and followed to the interface along any field there.", "check_against_measurements": {"summary": "The barriers were compared with published measurements on 249 pairs, whatever face was measured and with a pair's two barriers related by its measured gap, and were 0.45 eV off for electrons and 0.53 for holes (root mean square), with the largest misses on wide gaps. Their differences between two substrates under one metal beat predicting none, though for electrons only narrowly without the gaps of over 5 eV, but those between two metals on one substrate didn't: they were 0.44 eV off against 0.38, though 70% of those measured at 0.2 eV or more had the right sign. The works were compared with those of 62 pairs, mostly from liquid drops on ceramics or glass and then raised by 28% (the median by which the solid metals' calculated surface energies exceed their liquids' measured surface tensions), and were 0.76 J/m² too high on average, most of all on nitrides, SiC and diamond, and their differences were worse than predicting none (1.04 against 0.54 J/m²). The dipole is unchecked. Where two metals' barriers were calculated to differ by 0.65 eV or more, the measured difference was typically a third of that, so a ranking of metals is the calculation's, and may not hold in real contacts. The 25 electron barriers that were calculated at 0.6 eV or less, with 1.5 eV or more for holes, were 0.5 eV too low on average. About a fifth of the library was added after this comparison: most of its magnets, ordered alloys and semimetals, every crystal of over 24 atoms, and those with Pr, Nd or a noble gas. Eleven electron barriers with those metals, seven of them Cr's, were then 0.77 eV off, or 0.43 without Cr on BN, which was 2.2 eV too low. Three more were stopped unfinished.", "properties": {"electron barrier": {"bar": "missed, with an error in a change of substrate of 0.63 eV, against a bar of 0.40 and 1.31 for predicting no change", "least_change_taken_as_resolved": "0.65 eV"}, "hole barrier": {"bar": "missed, with an error in a change of substrate of 0.80 eV, against a bar of 0.40 and 1.71 for predicting no change", "least_change_taken_as_resolved": "0.8 eV"}}, "failed": {"a barrier's change between two metals on one substrate": "an error of 0.44 eV, against a bar of 0.40 and 0.38 for predicting no change", "work of separation": "an error in a change of 1.04 J/m², against a bar of 0.45 and 0.54 for predicting no change"}}, "known_limit": "Against measurements of liquid metals on crystals with a gap, this method's works of separation did worse than predicting no change. They are those of ideal, clean faces, and can be many times the measured ones, above all on diamond, SiC and nitrides.", "warnings": ["Nothing tests how far the two crystals would react in time, or whether this interface could be grown. Other faces, endings or oxygen contents can give very different values."], "substrate": {"formula": "SrHCl", "space_group": "P4/nmm", "lattice_lengths_A": [4.085, 4.085, 6.942], "face": "(001)", "cells_in_the_ending": 1, "outer_planes_before_relaxing": "Cl, Sr at 1.0 Å, H₂ at 2.4 Å", "on_the_relaxed_bare_face": "each element's outermost atom lies at a depth of 0.0 Å for Cl, 1.1 Å for Sr and 2.5 Å for H", "hse06_gap_eV": 5.04, "r2scan_rvv10_gap_without_spin_orbit_coupling_eV": 4.34, "spin_orbit_coupling_included": true, "bare_ionisation_energy_eV": 6.93, "bare_electron_affinity_eV": 1.88}, "film": {"formula": "CoSi", "space_group": "P2_13", "lattice_lengths_A": [4.376, 4.376, 4.376], "face": "(100)", "cells_in_the_ending": 1, "outer_planes_before_relaxing": "CoSi, CoSi at 0.9 Å, CoSi at 2.2 Å", "on_the_relaxed_bare_face": "each element's outermost atom lies at a depth of 0.0 Å for Si and 0.0 Å for Co", "note": "The lattice lengths are the unstrained crystal's, and the bare levels the strained film's.", "bare_work_function_eV": 4.65}, "fit": "4 cells of CoSi(100) on 5 of SrHCl(001), with [001] along [120], in 83.4 Å² and 186 atoms; the film is strained by +4.4% and +4.4% in the plane and −2.5% along its normal", "values": {"electron_barrier_eV": 2.09, "hole_barrier_eV": 2.95, "work_of_separation_J_per_m2": 0.38, "shortest_distance_across_A": 2.53, "interface_dipole_eV": 0.67}, "standard_errors": {}, "definitions": {"electron_barrier_eV": "The substrate's conduction edge less the Fermi level.", "hole_barrier_eV": "The Fermi level less the substrate's valence edge.", "work_of_separation_J_per_m2": "The energy to part the interface into two relaxed slabs, with the film still strained.", "shortest_distance_across_A": "The shortest distance between an atom of the substrate and one of the film.", "interface_dipole_eV": "How far joining raises the film's levels against the substrate's, from where a common vacuum level puts them."}, "search": ["the learned potential PET-MAD, with D3's dispersion, relaxed 32 placings, and has a work of separation of 0.46 J/m² for this one", "SrHCl ends, before relaxing and in one cell of its face, in Cl, Sr at 1.0 Å, H₂ at 2.4 Å", "CoSi ends, before relaxing and in one cell of its face, in CoSi, CoSi at 0.9 Å, CoSi at 2.2 Å", "CoSi is chiral, and the search may have laid it in either hand"], "other_endings": [], "bonding": "shortest distance across 2.53 Å (Co–Cl, the film's atom first); contacts within 1.17 times their covalent radii and 0.7 Å of both atoms' shortest: Co–Cl 3.6 per nm² at 2.53–2.57 Å", "structure": {"cell_A": [[4.085, 8.169, 0.0], [-8.169, 4.085, 0.0], [0.0, 0.0, 46.08]], "symbols": "Cl Sr H H Sr Cl Cl Sr H H Sr Cl Cl Sr H H Sr Cl Cl Sr H H Sr Cl Cl Sr H H Sr Cl Cl Sr H H Sr Cl Cl Sr H H Sr Cl Cl Sr H H Sr Cl Cl Sr H H Sr Cl Cl Sr H H Sr Cl Cl Sr H H Sr Cl Cl Sr H H Sr Cl Cl Sr H H Sr Cl Cl Sr H H Sr Cl Cl Sr H H Sr Cl Co Si Si Co Co Si Si Co Co Si Si Co Co Si Si Co Co Si Si Co Co Si Si Co Co Si Si Co Co Si Si Co Co Si Si Co Co Si Si Co Co Si Si Co Co Si Si Co Co Si Si Co Co Si Si Co Co Si Si Co Co Si Si Co Co Si Si Co Co Si Si Co Co Si Si Co Co Si Si Co Co Si Si Co Co Si Si Co Co Si Si Co Co Si Si Co", "substrate_atoms": 90, "positions_from_the_learned_potential_A": [[-2.04, 4.09, 6.84], [-4.08, 6.13, 7.96], [-4.08, 4.09, 9.36], [-2.04, 6.13, 9.36], [-2.04, 4.09, 10.75], [-4.08, 6.13, 11.81], [-2.04, 4.08, 13.86], [-4.08, 6.13, 14.9], [-4.08, 4.08, 16.31], [-2.04, 6.13, 16.31], [-2.04, 4.08, 17.71], [-4.08, 6.13, 18.75], [-2.04, 4.08, 20.8], [-4.07, 6.1, 21.89], [-4.08, 4.03, 23.28], [-2.07, 6.09, 23.23], [-1.94, 4.02, 24.74], [-3.88, 5.87, 25.62], [-2.04, 8.17, 6.84], [-4.08, 10.21, 7.96], [-4.08, 8.17, 9.36], [-2.04, 10.21, 9.36], [-2.04, 8.17, 10.75], [-4.08, 10.21, 11.81], [-2.04, 8.17, 13.86], [-4.08, 10.21, 14.9], [-4.08, 8.17, 16.31], [-2.04, 10.21, 16.31], [-2.04, 8.17, 17.71], [-4.08, 10.21, 18.75], [-2.04, 8.17, 20.8], [-4.09, 10.23, 21.86], [-4.07, 8.17, 23.31], [-2.13, 10.22, 23.29], [-2.1, 8.11, 24.74], [-4.38, 10.42, 25.63], [-6.12, 4.09, 6.84], [0.0, 2.05, 7.96], [0.0, 0.0, 9.36], [-6.13, 6.13, 9.36], [-6.13, 4.09, 10.75], [-0.0, 2.04, 11.81], [-6.13, 4.08, 13.86], [-0.0, 2.04, 14.9], [0.0, 0.0, 16.31], [-6.13, 6.13, 16.31], [-6.13, 4.08, 17.71], [-0.0, 2.04, 18.75], [-6.13, 4.08, 20.8], [0.02, 2.05, 21.84], [-0.0, 0.07, 23.27], [-6.08, 6.12, 23.27], [-6.15, 4.09, 24.73], [0.29, 2.24, 25.72], [2.04, 4.09, 6.84], [0.0, 6.13, 7.96], [0.0, 4.09, 9.36], [2.04, 6.13, 9.36], [2.04, 4.09, 10.75], [0.0, 6.13, 11.81], [2.04, 4.08, 13.86], [0.0, 6.13, 14.9], [-0.0, 4.08, 16.31], [2.04, 6.13, 16.31], [2.04, 4.08, 17.71], [0.0, 6.13, 18.75], [2.04, 4.08, 20.8], [-0.02, 6.13, 21.92], [0.03, 4.04, 23.21], [2.06, 6.16, 23.17], [2.07, 4.15, 24.65], [0.02, 6.16, 25.32], [2.04, 8.17, 6.84], [-4.08, 2.05, 7.96], [0.0, 8.17, 9.36], [-2.04, 2.04, 9.36], [2.04, 8.17, 10.75], [0.0, 10.21, 11.81], [2.04, 8.17, 13.86], [0.0, 10.21, 14.9], [-0.0, 8.17, 16.31], [-2.04, 2.04, 16.31], [2.04, 8.17, 17.71], [0.0, 10.21, 18.75], [2.04, 8.17, 20.8], [-0.03, 10.22, 21.87], [-0.07, 8.21, 23.2], [-2.03, 2.06, 23.28], [1.95, 8.22, 24.62], [-0.22, 10.09, 25.59], [-3.13, 2.74, 39.17], [-0.68, 2.41, 39.24], [-2.15, 4.81, 38.64], [2.37, 8.63, 38.43], [-1.52, 2.99, 37.17], [0.13, 1.11, 37.17], [1.53, 9.01, 36.39], [1.07, 3.1, 36.31], [-3.15, 2.67, 35.1], [-0.76, 2.5, 35.05], [-2.16, 4.83, 34.25], [2.4, 8.67, 34.2], [-1.54, 2.99, 32.98], [0.15, 1.12, 32.94], [1.54, 9.0, 32.13], [1.06, 3.12, 32.09], [-3.15, 2.66, 30.89], [-0.76, 2.49, 30.82], [-2.19, 4.84, 29.99], [2.43, 8.64, 30.01], [-1.57, 2.94, 28.77], [0.14, 1.1, 28.63], [1.57, 9.02, 27.96], [1.02, 3.16, 27.9], [-1.08, 6.83, 39.17], [1.36, 6.5, 39.24], [-0.11, 8.9, 38.64], [0.33, 4.55, 38.43], [0.53, 7.07, 37.17], [2.18, 5.19, 37.17], [-0.51, 4.93, 36.39], [3.11, 7.19, 36.31], [-1.11, 6.75, 35.1], [1.28, 6.58, 35.05], [-0.11, 8.91, 34.25], [0.36, 4.59, 34.2], [0.51, 7.07, 32.98], [2.2, 5.21, 32.94], [-0.51, 4.93, 32.13], [3.12, 7.18, 32.08], [-1.12, 6.75, 30.87], [1.28, 6.58, 30.8], [-0.12, 8.91, 29.97], [0.34, 4.61, 29.98], [0.5, 7.06, 28.76], [2.12, 5.23, 28.53], [-0.66, 4.97, 27.96], [3.21, 7.23, 27.89], [-7.21, 4.78, 39.17], [-4.77, 4.46, 39.24], [-6.24, 6.85, 38.64], [-1.71, 10.67, 38.43], [-5.6, 5.03, 37.17], [-3.95, 3.15, 37.17], [-2.56, 11.05, 36.39], [-3.01, 5.14, 36.31], [-7.24, 4.71, 35.1], [-4.84, 4.54, 35.05], [-6.24, 6.87, 34.25], [-1.68, 10.72, 34.2], [-5.62, 5.03, 32.98], [-3.93, 3.17, 32.94], [-2.54, 11.05, 32.14], [-3.01, 5.17, 32.08], [-7.24, 4.7, 30.89], [-4.83, 4.55, 30.82], [-6.31, 6.86, 30.02], [-1.66, 10.73, 30.03], [-5.64, 5.02, 28.79], [-3.91, 3.22, 28.6], [-2.58, 11.14, 28.03], [-3.0, 5.28, 27.92], [-5.17, 8.87, 39.17], [-2.73, 8.54, 39.24], [-4.2, 10.94, 38.64], [-3.75, 6.59, 38.43], [-3.56, 9.11, 37.17], [-1.91, 7.24, 37.17], [-4.6, 6.97, 36.39], [-0.97, 9.23, 36.31], [-5.2, 8.8, 35.1], [-2.8, 8.63, 35.05], [-4.2, 10.95, 34.25], [-3.73, 6.63, 34.2], [-3.58, 9.11, 32.98], [-1.89, 7.25, 32.94], [-4.59, 6.97, 32.13], [-0.96, 9.23, 32.08], [-5.21, 8.79, 30.86], [-2.78, 8.62, 30.8], [-4.2, 10.91, 30.01], [-3.73, 6.68, 30.0], [-3.59, 9.07, 28.76], [-1.87, 7.31, 28.48], [-4.8, 7.1, 28.04], [-0.89, 9.41, 27.88]], "relaxed_positions_A": [[-2.04, 4.09, 6.84], [-4.08, 6.13, 7.96], [-4.08, 4.09, 9.36], [-2.04, 6.13, 9.36], [-2.04, 4.09, 10.75], [-4.08, 6.13, 11.81], [-2.04, 4.08, 13.86], [-4.08, 6.13, 14.9], [-4.08, 4.08, 16.31], [-2.04, 6.13, 16.31], [-2.04, 4.08, 17.71], [-4.08, 6.13, 18.75], [-2.04, 4.08, 20.8], [-4.08, 6.12, 21.83], [-4.09, 4.05, 23.26], [-2.06, 6.11, 23.18], [-1.98, 4.07, 24.63], [-3.9, 6.01, 25.61], [-2.04, 8.17, 6.84], [-4.08, 10.21, 7.96], [-4.08, 8.17, 9.36], [-2.04, 10.21, 9.36], [-2.04, 8.17, 10.75], [-4.08, 10.21, 11.81], [-2.04, 8.17, 13.86], [-4.08, 10.21, 14.9], [-4.08, 8.17, 16.31], [-2.04, 10.21, 16.31], [-2.04, 8.17, 17.71], [-4.08, 10.21, 18.75], [-2.04, 8.17, 20.8], [-4.09, 10.24, 21.82], [-4.08, 8.19, 23.24], [-2.11, 10.24, 23.25], [-2.07, 8.15, 24.61], [-4.34, 10.41, 25.66], [-6.12, 4.09, 6.84], [0.0, 2.05, 7.96], [0.0, 0.0, 9.36], [-6.13, 6.13, 9.36], [-6.13, 4.09, 10.75], [0.0, 2.04, 11.81], [-6.13, 4.08, 13.86], [0.0, 2.04, 14.9], [0.0, 0.0, 16.31], [-6.13, 6.13, 16.31], [-6.13, 4.08, 17.71], [0.0, 2.04, 18.75], [-6.13, 4.08, 20.8], [0.01, 2.05, 21.82], [-0.0, 0.07, 23.25], [-6.08, 6.13, 23.23], [-6.14, 4.12, 24.67], [0.24, 2.27, 25.71], [2.04, 4.09, 6.84], [0.0, 6.13, 7.96], [0.0, 4.09, 9.36], [2.04, 6.13, 9.36], [2.04, 4.09, 10.75], [0.0, 6.13, 11.81], [2.04, 4.08, 13.86], [0.0, 6.13, 14.9], [0.0, 4.08, 16.31], [2.04, 6.13, 16.31], [2.04, 4.08, 17.71], [0.0, 6.13, 18.75], [2.04, 4.08, 20.8], [-0.01, 6.14, 21.84], [0.02, 4.06, 23.18], [2.06, 6.17, 23.16], [2.06, 4.15, 24.57], [0.0, 6.15, 25.36], [2.04, 8.17, 6.84], [-4.08, 2.05, 7.96], [0.0, 8.17, 9.36], [-2.04, 2.04, 9.36], [2.04, 8.17, 10.75], [0.0, 10.21, 11.81], [2.04, 8.17, 13.86], [0.0, 10.21, 14.9], [0.0, 8.17, 16.31], [-2.04, 2.04, 16.31], [2.04, 8.17, 17.71], [0.0, 10.21, 18.75], [2.04, 8.17, 20.8], [-0.02, 10.23, 21.83], [-0.04, 8.21, 23.18], [-2.04, 2.06, 23.26], [1.97, 8.21, 24.58], [-0.21, 10.1, 25.63], [-3.12, 2.68, 39.26], [-0.67, 2.35, 39.32], [-2.14, 4.75, 38.72], [2.38, 8.57, 38.51], [-1.5, 2.93, 37.25], [0.15, 1.05, 37.25], [1.54, 8.95, 36.47], [1.08, 3.04, 36.39], [-3.14, 2.61, 35.18], [-0.75, 2.44, 35.14], [-2.14, 4.77, 34.33], [2.41, 8.62, 34.28], [-1.53, 2.93, 33.06], [0.17, 1.07, 33.02], [1.55, 8.96, 32.22], [1.09, 3.07, 32.18], [-3.15, 2.63, 30.94], [-0.75, 2.45, 30.89], [-2.18, 4.78, 30.09], [2.43, 8.59, 30.1], [-1.56, 2.89, 28.83], [0.16, 1.07, 28.68], [1.55, 8.99, 28.08], [1.06, 3.13, 27.98], [-1.07, 6.77, 39.26], [1.37, 6.44, 39.32], [-0.1, 8.84, 38.72], [0.34, 4.49, 38.51], [0.54, 7.01, 37.25], [2.19, 5.14, 37.25], [-0.5, 4.87, 36.47], [3.12, 7.13, 36.39], [-1.1, 6.69, 35.18], [1.3, 6.52, 35.14], [-0.1, 8.85, 34.33], [0.37, 4.53, 34.28], [0.52, 7.01, 33.06], [2.21, 5.15, 33.02], [-0.49, 4.89, 32.21], [3.14, 7.13, 32.17], [-1.11, 6.72, 30.92], [1.29, 6.52, 30.88], [-0.11, 8.86, 30.07], [0.34, 4.54, 30.07], [0.51, 7.01, 28.82], [2.16, 5.19, 28.61], [-0.63, 4.94, 28.08], [3.22, 7.21, 27.98], [-7.2, 4.72, 39.26], [-4.76, 4.4, 39.32], [-6.23, 6.8, 38.72], [-1.7, 10.62, 38.51], [-5.59, 4.97, 37.25], [-3.94, 3.09, 37.25], [-2.54, 10.99, 36.47], [-3.0, 5.09, 36.39], [-7.23, 4.65, 35.18], [-4.83, 4.48, 35.14], [-6.23, 6.81, 34.33], [-1.67, 10.66, 34.28], [-5.61, 4.97, 33.06], [-3.92, 3.11, 33.02], [-2.53, 11.0, 32.23], [-2.99, 5.12, 32.17], [-7.23, 4.66, 30.94], [-4.82, 4.5, 30.9], [-6.3, 6.79, 30.1], [-1.65, 10.66, 30.11], [-5.61, 4.96, 28.85], [-3.9, 3.18, 28.68], [-2.58, 11.1, 28.14], [-2.98, 5.25, 28.03], [-5.16, 8.81, 39.26], [-2.72, 8.48, 39.32], [-4.19, 10.88, 38.72], [-3.74, 6.53, 38.51], [-3.55, 9.05, 37.25], [-1.9, 7.18, 37.25], [-4.59, 6.91, 36.47], [-0.96, 9.17, 36.39], [-5.18, 8.74, 35.18], [-2.79, 8.57, 35.14], [-4.19, 10.9, 34.33], [-3.72, 6.57, 34.28], [-3.57, 9.05, 33.06], [-1.88, 7.19, 33.02], [-4.57, 6.92, 32.22], [-0.93, 9.18, 32.17], [-5.2, 8.74, 30.91], [-2.77, 8.57, 30.89], [-4.19, 10.86, 30.1], [-3.72, 6.62, 30.07], [-3.56, 9.03, 28.83], [-1.85, 7.28, 28.59], [-4.77, 7.04, 28.14], [-0.89, 9.39, 27.96]], "largest_force_eV_per_A": 0.03}, "run_times": ["structure search with the learned potential PET-MAD and D3 (186 atoms): 242 s on 16 vCPUs (AMD EPYC).", "r²SCAN+rVV10 potentials and edges of a bulk crystal in our DFT code (6 atoms): 6 s on 16 vCPUs (AMD EPYC).", "HSE06 band edges of a bulk crystal in our DFT code (6 atoms): 14 s on 16 vCPUs (Intel Xeon).", "r²SCAN+rVV10 relaxation of a slab in our DFT code, 3 runs (90 to 186 atoms): 32 to 523 s each on 16 vCPUs (AMD EPYC, Intel Xeon).", "r²SCAN+rVV10 single point of a slab in our DFT code, 3 runs (90 to 186 atoms): 35 to 510 s each on 16 vCPUs (AMD EPYC)."]}